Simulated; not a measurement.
{"property": "segregation of a dopant, solute or vacancy to a planar fault", "host": "Si", "host_structure": "diamond-cubic", "fault": "intrinsic stacking fault on (1 1 1)", "guest": "Tl on a site of Si, at a charge of −1", "series": ["Guests on sites of Si at the intrinsic stacking fault on (1 1 1) in diamond-cubic Si"], "definition": "A segregation energy is that of the cell with the guest at a site, less that with it at the reference, 12.2 Å from the fault's middle. A negative one means that the fault binds the guest. The cell has a uniform background of opposite charge, and no free carriers. The record is for this charge alone, which needn't be the stable one.", "method": "r²SCAN in VASP 6.6.1, with plane waves and PAW, in a fixed periodic cell of 192 sites, in which the faults lie 25 Å apart and the guest 13.3 Å from its images. The learned potential PET-MAD, which knows no charge, relaxed 24 starts, with the guest or its neighbours pushed off each site. r²SCAN relaxed every atom, from each ideal site, shaken and without symmetry. It took the PAW files Si and Tl_d, and our own optimiser moved the atoms. Any Bader charges are critic2's, on VASP's grid, and any moments are within the PAW spheres. The plane waves had a cutoff of 350 eV, with Gaussian smearing of 0.01 eV, and energies are taken to zero width. The k-mesh was 2×2×1, shifted off Γ. Each final structure was run with and without spin, unless it had closed shells and a gap of over 0.4 eV, and the lower state kept. HSE06 and PBEsol repeated the main sites as single points on r²SCAN's structures, at 350 and 350 eV. The structures were scaled by 0.999 for PBEsol, which brings the pure host to that functional's own volume. HSE06 began from r²SCAN's spin, at the one k-point (¼, ¼, ¼) and with a coarser grid for the orbitals, and its energies add r²SCAN's change from those to its own mesh and grid. There is no spin–orbit coupling, and no vibration or temperature. Neighbours are listed out to 2.87 Å, or to 1.22 times the nearest one's distance if that is more. The clean fault's and the perfect crystal's values are from smaller cells, with their own meshes and cutoffs. VASP's warning BRMIX is harmless where it comes from starting a charged cell with neutral atoms' densities.", "known_errors": "No segregation energy has been checked against a measurement. Wider or longer cells moved ten guests' energies by 0.003 eV (3%) on average, and at most by 0.019. A search with about three times the starts, and harder shakes, changed one of 32 cases drawn at random by over 0.01 eV: an interstitial H, by 0.08. None of those guests had a lone pair. Any checks and tests that are quoted were made in another program, our DFT code, on like cells. On 33 cases in semiconductors, the two programs' segregation energies differed on average by 0.005 eV (2%) in r²SCAN and 0.004 (2%) in HSE06, and at most by 0.04 of 1.5 eV.", "segregation_energy_on_the_site_nearest_the_fault's_middle_eV": {"r2SCAN": -0.12, "HSE06": -0.113, "PBEsol": -0.11}, "agreement": "The methods agree on the sign. They span 0.01, or 9% of their mean size.", "sites": [{"height_ang": -0.4, "segregation_energy_eV": {"r2SCAN": -0.12, "HSE06": -0.113, "PBEsol": -0.11}, "r2SCAN": {"without_the_guest": {"stacking": "hexagonal", "neighbours_ang": "3 Si at 2.358, 1 Si at 2.372"}, "neighbours_ang": "4 Si at 2.538", "move_off_the_site_ang": 0.03, "bader_charge_e": -0.3, "gap_on_a_mesh_that_misses_the_band_edges_eV": 0.73}}, {"height_ang": -2.77, "segregation_energy_eV": {"r2SCAN": -0.083, "HSE06": -0.08, "PBEsol": -0.078}, "r2SCAN": {"without_the_guest": {"stacking": "hexagonal", "neighbours_ang": "3 Si at 2.357, 1 Si at 2.372"}, "neighbours_ang": "3 Si at 2.527, 1 Si at 2.539", "move_off_the_site_ang": 0.01, "bader_charge_e": -0.3, "gap_on_a_mesh_that_misses_the_band_edges_eV": 0.76}}, {"height_ang": -3.56, "segregation_energy_eV": {"r2SCAN": -0.026}, "r2SCAN": {"without_the_guest": {"stacking": "cubic", "neighbours_ang": "4 Si at 2.356"}, "neighbours_ang": "1 Si at 2.524, 3 Si at 2.535", "move_off_the_site_ang": 0.02, "bader_charge_e": -0.3, "gap_on_a_mesh_that_misses_the_band_edges_eV": 0.74}}, {"height_ang": -5.91, "segregation_energy_eV": {"r2SCAN": 0.006}, "r2SCAN": {"without_the_guest": {"stacking": "cubic", "neighbours_ang": "4 Si at 2.355"}, "neighbours_ang": "4 Si at 2.524", "move_off_the_site_ang": 0.02, "bader_charge_e": -0.3, "gap_on_a_mesh_that_misses_the_band_edges_eV": 0.8}}, {"height_ang": -9.84, "segregation_energy_eV": {"r2SCAN": -0.001}, "r2SCAN": {"without_the_guest": {"stacking": "cubic", "neighbours_ang": "4 Si at 2.355"}, "neighbours_ang": "4 Si at 2.526", "move_off_the_site_ang": 0.0, "bader_charge_e": -0.3, "gap_on_a_mesh_that_misses_the_band_edges_eV": 0.81}}, {"height_ang": -12.19, "role": "the reference", "stands_at_eV": 0.0, "r2SCAN": {"without_the_guest": {"stacking": "cubic", "neighbours_ang": "4 Si at 2.355"}, "neighbours_ang": "3 Si at 2.525, 1 Si at 2.529", "move_off_the_site_ang": 0.0, "bader_charge_e": -0.3, "gap_on_a_mesh_that_misses_the_band_edges_eV": 0.81}}], "clean_fault_r2SCAN": {"energy_mJ_per_m2": 55.2, "expansion_along_the_normal_ang": 0.042, "volume_for_each_site_ang3": 20.16}, "perfect_crystal_r2SCAN": {"space_group": "Fd-3m (227)", "unstrained_cell_to_which_the_indices_refer": {"a_ang": 5.44, "b_ang": 5.44, "c_ang": 5.44, "alpha": 90.0, "beta": 90.0, "gamma": 90.0}, "bulk_modulus_at_fixed_shape_and_sites_GPa": 98, "unstrained_gap_on_its_own_denser_mesh_eV": 0.78}, "structures_r2SCAN": {"about": "The atoms are those nearest the guest, in Å from it, with z along the fault's normal.", "cell_ang": [[11.54, -6.663, 0.0], [0.0, 13.325, 0.0], [0.0, 0.0, 25.168]], "at_a_height_of_-0.4_ang": ["Tl 0.000 0.000 0.000", "Si 0.001 0.000 -2.535", "Si 2.063 1.191 0.879", "Si 0.001 -2.382 0.879", "Si -2.063 1.191 0.879", "Si -1.934 1.118 -3.176", "Si 0.001 -2.235 -3.176", "Si 1.936 1.117 -3.177", "Si -3.888 0.020 0.045", "Si -1.926 -3.378 0.045", "Si 1.929 -3.377 0.045", "Si -1.960 3.358 0.045", "Si 1.963 3.358 0.045", "Si 3.890 0.020 0.045", "Si 1.949 1.125 3.218", "Si 0.001 -2.251 3.218", "Si -1.949 1.126 3.218", "Si 0.000 0.000 3.952"], "at_the_reference": ["Tl 0.000 0.000 0.000", "Si 2.061 1.190 -0.841", "Si -0.001 -2.381 -0.841", "Si -2.062 1.190 -0.841", "Si 0.000 0.000 2.529", "Si 3.886 0.017 -0.011", "Si 1.929 -3.374 -0.011", "Si 1.957 3.358 -0.011", "Si -1.930 -3.374 -0.011", "Si -3.887 0.017 -0.011", "Si -1.958 3.358 -0.011", "Si 1.957 1.130 -3.164", "Si -1.933 -1.116 3.185", "Si 1.932 -1.116 3.185", "Si -0.001 -2.260 -3.164", "Si -0.001 2.232 3.185", "Si -1.958 1.130 -3.164"]}, "run_times": ["r²SCAN relaxation of the perfect crystal, in VASP (2 atoms): 40 s on 16 vCPUs (AMD EPYC).", "r²SCAN relaxation of a fault, with single points of it and of the perfect crystal, in VASP (16 atoms): 158 s on 32 vCPUs (AMD EPYC).", "a search of a guest's sites and forms on the learned potential PET-MAD (192 atoms): 109 s on 16 vCPUs (AMD EPYC).", "r²SCAN runs of the wide cell without a guest, in VASP, 2 runs (192 atoms): 585 to 1,831 s each on 32 vCPUs (AMD EPYC).", "r²SCAN relaxation and single point of a guest at one site, in VASP, 6 runs (192 atoms): 849 to 1,215 s each on 32 vCPUs (AMD EPYC, Intel Xeon).", "HSE06 single points on r²SCAN's structures, in VASP, 3 runs (192 atoms): 1,017 to 5,458 s each on 32 vCPUs (AMD EPYC).", "PBEsol search for the perfect crystal's volume, in VASP (2 atoms): 10 s on 16 vCPUs (Intel Xeon).", "PBEsol single points on r²SCAN's structures, in VASP, 3 runs (192 atoms): 165 to 220 s each on 32 vCPUs (AMD EPYC, Intel Xeon)."]}